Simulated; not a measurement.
{"property": "binding of a point defect to a dislocation", "host": "Pt", "host_structure": "fcc", "dislocation": "1/2⟨110⟩ 60° dislocation", "burgers_vector": "1/2⟨110⟩, 2.77 Å long", "line": "⟨110⟩", "glide_plane": "{111}", "defect": "Fe in place of Pt", "series": ["Substitutes for Pt, and its vacancy, at the 1/2⟨110⟩ 60° dislocation in Pt, by defect", "Fe in place of Pt at the dislocations of Pt, by dislocation", "Substitutional Fe at the 1/2⟨110⟩ 60° dislocation in fcc elements, by host"], "definition": "The defect's energy in the perfect crystal less that at its best place found at the core, each over the same cell without it, so that a positive value means attraction. The defect is defined by the atoms added and removed, and may take any shape.", "cell": "A periodic cell of 630 atoms, 8.3 Å long along the line, has two straight dislocations of opposite sign. Each lies 22 Å from the nearest other, and the cell was strained to cancel its mean normal stresses across the line, which leaves shear stresses of up to 0.9 GPa. Like dislocations repeat every 42 Å on a glide plane, which makes a split or spread core narrower than a lone one. One dislocation takes the defect.", "method": "Plane-wave PAW DFT in our DFT code, at 0 K, with no vibrations or spin–orbit coupling. Every run has a cutoff of 330 eV (the middle of its fade, and below the program's default for many elements), with our DFT code's larger frozen core for Pt, and Gaussian smearing of 0.25 eV. PBEsol relaxed the structures, at its own lattice. The values in r²SCAN and RPBE are single points on those, scaled to each one's own volume. Each supercell's energy follows our DFT code's search for lower electronic states, magnetic ones included. The reference is a perfect supercell of 243 atoms with the same length along the line. Forces are under 0.02 eV/Å, with the atoms over 11 Å across the line from the defect held, on a 1×1×2 k-mesh that is shifted by a quarter step. Half-shifted meshes of 1×2×7 and 3×3×8 in the two cells, run from the same moments with no new search, change PBEsol's binding by -0.01 eV, which is added to each method's value. They also decide between places within 0.08 eV.", "search": "At the core the learned potential PET-OMat made 37 relaxations, from unlike sites and from random leaps. DFT relaxed 5 structures: the lowest of those and some sites picked for their strain or bonding. The perfect crystal was searched likewise, with 1 in DFT.", "known_errors": "This kind of calculation narrowly missed its check against measurements. r²SCAN gave 9 of 13 bindings within a factor of 1.5 (median error 18%), while H in Al, N in Fe, O in Ta and Ag in Al were 36 to 70% too weak. Differences between like cases had 13 of 16 signs right, but a median error of 53%, where 50% was allowed. That covers only the hosts Al, Fe, Ni, Cu, Ag, Ta and W. In a test with embedded-atom potentials, this cell bound a vacancy 15% more strongly in Al and 26% more strongly in Cu than a cell over twice as wide. In 5 DFT repeats, a line at least half as long again changed the binding by 0.015 eV (3%) on average. In 11 random cases, a search twice as wide and from another seed changed none by over 0.03 eV (3%). On nine bindings in Al, Cu, Mo and W, eight of them in smaller cells, r²SCAN in VASP differed by 0.012 eV (2%) on average, and by at most 0.035 eV (9%). On 27 in Al, Nb and Ta it differed by 0.029 eV (4%) on average, and most for Fe, whose moments differed too: by 0.12 eV (14%) in Ta, and by 0.23 eV in Nb, where our DFT code found no binding. In 58 tests of r²SCAN, PBEsol and RPBE on small cells, these settings gave forces within 0.5% of those at 600 eV with the default cores.", "doubts": ["Some of these results are doubtful; see the notes after them."], "binding_energy_eV": {"PBEsol": 0.03, "r²SCAN": 0.0, "RPBE": 0.02}, "agreement": "At least one is within 0.03 eV of zero, so the sign is unsure. They span 0.03 eV, or 180% of their mean size.", "by_place": {"about": "PBEsol's binding at each unlike place that it relaxed, on the relaxations' mesh, plus the finer meshes' change of the best place's binding. So the other rows can be 0.1 eV off.", "columns": ["x from the core's middle (Å)", "y", "the clean site's volume (% over the crystal's)", "nearest atoms", "binding (eV)"], "rows": [[1.8, -5.0, -1.1, "12 Pt at 2.66–2.76 Å", 0.03], [-7.7, -11.7, -0.2, "12 Pt at 2.70–2.76 Å", -0.01, "between the dislocations"], [-2.0, -0.4, -1.8, "11 Pt at 2.56–2.78 Å", -0.06], [2.5, -0.4, -0.4, "11 Pt at 2.54–2.85 Å", -0.09], [0.9, 2.0, 7.7, "12 Pt at 2.61–3.22 Å", -0.17]]}, "structures_in_PBEsol": {"about": "Of the main states. Atoms are given in Å from the guest, with z along the line, and at the core y normal to {111}. The crystal's nearest neighbours are 2.77 Å apart. A Löwdin charge depends on its basis, and suits only a comparison of the two places.", "clean_core": {"atoms_unlike_the_crystal's_by_common_neighbour_analysis_in_2.77_ang_of_line": {"hcp": 4, "other": 3}}, "at_the_core": {"ang_from_the_core's_middle": 5.3, "side": "the extra half-plane's (compressed)", "clean_site's_Voronoi_volume_percent_over_the_crystal's": -1.1, "nearest_atoms": "12 Pt at 2.66–2.76 Å", "ang_off_its_site": 0.01, "host_atoms_that_moved_over_0.3_bonds": 0, "Lowdin_charge_e": 0.62, "moment_added_to_the_cell_muB": 5.0, "guest's_Hirshfeld_moment_muB": 3.17, "atoms": ["Fe 0.00 0.00 0.00", "Pt -2.31 -0.05 -1.32", "Pt 2.32 0.06 1.31", "Pt -2.31 -0.05 1.41", "Pt -0.78 2.22 -1.33", "Pt 0.78 -2.23 1.35", "Pt 2.32 0.07 -1.42", "Pt 0.01 -0.01 2.73", "Pt 0.00 0.00 -2.73", "Pt 0.78 -2.23 -1.39", "Pt -0.78 2.23 1.41", "Pt 1.53 2.28 -0.03", "Pt -1.54 -2.28 0.01", "Pt 3.15 -2.19 -0.07", "Pt -3.12 2.23 0.09", "Pt 1.55 2.32 2.74", "Pt -1.56 -2.32 -2.76", "Pt -1.56 -2.32 2.79", "Pt 1.55 2.32 -2.80"]}, "in_the_perfect_crystal": {"nearest_atoms": "12 Pt at 2.72–2.73 Å", "ang_off_its_site": 0.0, "host_atoms_that_moved_over_0.3_bonds": 0, "Lowdin_charge_e": 0.62, "moment_added_to_the_cell_muB": 5.2, "guest's_Hirshfeld_moment_muB": 3.19, "atoms": ["Fe 0.00 0.00 0.00", "Pt 1.57 2.22 0.00", "Pt -1.57 -2.23 0.00", "Pt 0.00 0.00 2.73", "Pt -0.79 2.23 1.36", "Pt 2.36 0.00 1.36", "Pt 2.36 0.00 -1.37", "Pt -2.36 0.00 1.37", "Pt 0.79 -2.23 1.37", "Pt 0.00 0.00 -2.73", "Pt -0.79 2.23 -1.37", "Pt -2.36 0.00 -1.37", "Pt 0.79 -2.23 -1.37", "Pt 3.20 -2.26 0.00", "Pt 1.60 2.26 2.77", "Pt -3.20 2.26 0.00", "Pt 1.60 2.26 -2.77", "Pt -1.60 -2.26 2.77", "Pt -1.60 -2.26 -2.77"]}}, "notes_on_the_results": {"doubts": ["The defect's moment at the core is 7.8 μB in r²SCAN, but its structure was relaxed with 5.0.", "The defect's moment in the perfect crystal is 9.6 μB in r²SCAN, but its structure was relaxed with 5.2."]}, "run_times": ["PBEsol relaxation of the host alone in the dipole's cell, with a search for lower electronic states, in our DFT code (630 atoms): 167 s on one H200.", "a search of a defect's sites and shapes, with the learned potential PET-OMat, 2 runs (243 to 630 atoms): 63 to 98 s each on 16 vCPUs (AMD EPYC).", "PBEsol relaxation of the defect in the dipole's cell, with a search for lower electronic states, in our DFT code, 5 runs (630 atoms): 137 to 174 s each on one H100.", "PBEsol single point of the host alone in the dipole's cell, on a finer mesh, in our DFT code (630 atoms): 41 s on one H100.", "PBEsol single point of the defect in the dipole's cell, on a finer mesh, in our DFT code (630 atoms): 135 s on one H100.", "r²SCAN single point of the defect in the dipole's cell, with a search for lower electronic states, in our DFT code (630 atoms): 175 s on one H100.", "r²SCAN single point of the host alone in the dipole's cell, with a search for lower electronic states, in our DFT code (630 atoms): 267 s on one H100.", "RPBE single point of the defect in the dipole's cell, with a search for lower electronic states, in our DFT code (630 atoms): 105 s on one H100.", "RPBE single point of the host alone in the dipole's cell, with a search for lower electronic states, in our DFT code (630 atoms): 136 s on one H100.", "PBEsol relaxation of the host alone in the perfect supercell, with a search for lower electronic states, in our DFT code (243 atoms): 576 s on 16 vCPUs (AMD EPYC).", "PBEsol relaxation of the defect in the perfect supercell, with a search for lower electronic states, in our DFT code (243 atoms): 26 s on one H100.", "PBEsol single point of the host alone in the perfect supercell, on a finer mesh, in our DFT code (243 atoms): 25 s on one H200.", "PBEsol single point of the defect in the perfect supercell, on a finer mesh, in our DFT code (243 atoms): 51 s on one H100.", "r²SCAN single point of the defect in the perfect supercell, with a search for lower electronic states, in our DFT code (243 atoms): 30 s on one H100.", "r²SCAN single point of the host alone in the perfect supercell, with a search for lower electronic states, in our DFT code (243 atoms): 1,167 s on 16 vCPUs (AMD EPYC).", "RPBE single point of the defect in the perfect supercell, with a search for lower electronic states, in our DFT code (243 atoms): 20 s on one H100.", "RPBE single point of the host alone in the perfect supercell, with a search for lower electronic states, in our DFT code (243 atoms): 668 s on 16 vCPUs (AMD EPYC)."]}